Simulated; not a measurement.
{"material": "amorphous Ge₃₃Si₁₉Se₄₈", "family": "chalcogenide glasses", "design": {"Ge": 33, "As": 0, "Sb": 0, "Si": 19, "Ga": 0, "chalcogens": {"Se": 100}}, "nominal_atomic_percent": {"Ge": 33, "Si": 19, "Se": 48.0}, "method": "One small cell of this glass, which a learned potential quenched from the melt. r²SCAN-D3 in the DFT code relaxed the atoms without spin, in a cell whose volume the potential had set, and HSE06 was run on the result. A gap lies between a cell's highest filled and lowest empty levels at Γ. The gap without tail states leaves about four orbitals per hundred atoms out of each band. The formation energy is from the elements' crystals, with no correction. The quench is many orders of magnitude faster than any real melt's, and the glass has no hydrogen or pores, so a deposited film may be denser or lighter. This composition may crystallise or unmix when it is really melted. In tests r²SCAN-D3 lowered the potential's resting cells by 20 to 75 meV/atom, so the potential's structures are approximate.", "check_against_measurements": "None of these values has been checked against measurements.", "atoms_in_the_cell": {"Ge": 26, "Se": 38, "Si": 15}, "shows_crystalline_order": false, "formation_energy_ev_per_atom": -0.161, "r2scan_gap_ev": 0.973, "r2scan_gap_without_tail_states_ev": 1.719, "hse06_gap_ev": 1.354, "hse06_gap_without_tail_states_ev": 2.108, "relaxation": {"converged": true, "steps": 18, "energy_change_ev": -3.69, "largest_force_left_ev_per_angstrom": 0.037}, "structure_from_the_learned_potential": {"cubic_cell_side_angstrom": 13.02, "positions_angstrom": {"Ge": [[4.171, 2.516, 3.978], [9.108, 4.784, 5.78], [3.08, 4.446, 2.654], [8.186, 1.32, 5.088], [6.199, 8.624, 11.717], [0.898, 10.591, 7.923], [7.365, 7.778, 2.127], [1.032, 2.771, 9.38], [11.845, 4.849, 10.764], [12.721, 6.254, 2.785], [7.812, 12.155, 6.083], [7.701, 10.346, 4.237], [11.029, 0.612, 2.048], [3.815, 2.61, 6.396], [11.502, 7.781, 5.75], [6.201, 6.555, 10.015], [8.148, 3.941, 11.586], [12.512, 1.386, 0.047], [6.37, 1.493, 3.482], [1.218, 0.026, 4.915], [5.269, 10.934, 10.918], [3.644, 0.432, 7.597], [10.835, 10.166, 9.656], [6.074, 12.78, 7.759], [8.156, 9.331, 8.534], [10.255, 1.998, 3.973]], "Se": [[6.093, 6.313, 3.731], [5.617, 5.963, 7.324], [7.497, 12.516, 11.257], [2.151, 10.659, 5.816], [0.934, 7.334, 4.862], [12.773, 9.979, 12.879], [5.314, 7.916, 0.778], [9.454, 11.315, 7.738], [5.588, 4.384, 11.298], [8.184, 8.474, 6.061], [7.182, 2.084, 1.248], [2.68, 3.078, 0.65], [5.64, 11.655, 1.093], [11.793, 1.876, 5.861], [11.899, 10.271, 3.782], [8.495, 5.614, 0.451], [13.0, 12.817, 8.118], [5.766, 10.451, 8.506], [12.014, 3.915, 0.175], [11.065, 0.943, 11.132], [11.399, 5.326, 6.789], [8.631, 5.921, 9.873], [5.277, 10.596, 4.591], [8.983, 2.066, 8.756], [9.688, 4.275, 3.523], [0.579, 3.96, 3.534], [3.439, 1.592, 9.839], [3.093, 0.383, 3.19], [12.32, 8.813, 8.058], [1.43, 5.033, 10.691], [2.279, 10.224, 9.895], [2.13, 12.604, 12.797], [2.413, 9.764, 2.352], [1.611, 6.502, 1.137], [11.564, 7.124, 11.737], [9.355, 11.968, 1.444], [8.583, 9.099, 12.121], [1.777, 3.986, 7.137]], "Si": [[5.753, 3.615, 7.456], [0.894, 11.282, 11.381], [7.063, 1.057, 9.564], [5.43, 2.772, 9.656], [12.919, 3.85, 5.739], [1.208, 4.606, 12.943], [7.944, 2.923, 6.846], [12.19, 12.265, 10.166], [5.243, 12.4, 3.208], [12.778, 12.264, 3.014], [1.024, 11.254, 1.303], [9.325, 6.964, 11.848], [7.27, 6.405, 5.659], [1.016, 9.49, 4.136], [7.473, 12.956, 0.588]]}}, "structure_relaxed_by_dft": {"cubic_cell_side_angstrom": 13.02, "positions_angstrom": {"Ge": [[4.164, 2.675, 3.78], [9.132, 4.752, 5.851], [2.967, 4.825, 2.761], [8.146, 1.201, 5.195], [5.819, 8.384, 11.695], [2.263, 11.213, 7.892], [7.283, 7.69, 1.877], [1.019, 2.237, 9.343], [11.712, 4.74, 10.637], [12.48, 6.281, 3.011], [7.92, 11.963, 6.18], [7.782, 10.276, 4.256], [11.0, 0.728, 1.935], [3.873, 2.428, 6.234], [11.735, 8.038, 6.163], [5.571, 6.287, 10.162], [8.065, 3.979, 11.602], [12.754, 1.547, 0.166], [6.38, 1.513, 3.523], [1.264, 0.375, 4.586], [4.692, 10.579, 11.021], [3.858, 0.261, 7.508], [11.144, 9.989, 9.4], [6.208, 12.5, 7.913], [8.264, 9.36, 8.814], [10.176, 1.904, 3.997]], "Se": [[6.383, 6.035, 3.537], [5.662, 5.949, 7.078], [8.151, 13.007, 11.412], [2.123, 11.173, 5.373], [0.949, 7.489, 4.926], [12.484, 10.106, 12.863], [5.09, 7.787, 0.877], [9.374, 11.503, 8.178], [5.497, 4.004, 11.578], [8.13, 8.503, 6.03], [7.208, 2.249, 1.37], [2.555, 3.462, 0.739], [5.788, 11.703, 0.943], [11.659, 1.743, 5.962], [11.814, 10.343, 3.828], [8.515, 5.778, 0.375], [0.45, 12.928, 8.143], [5.736, 10.25, 8.657], [11.803, 3.943, 0.139], [11.712, 0.837, 11.001], [11.445, 5.236, 6.864], [8.078, 5.944, 9.815], [5.34, 10.898, 4.623], [8.885, 2.231, 8.82], [9.674, 4.2, 3.614], [0.506, 3.964, 3.64], [3.495, 1.363, 9.755], [3.199, 0.596, 2.808], [12.934, 9.098, 7.968], [1.194, 5.128, 10.75], [2.559, 9.239, 10.795], [2.193, 12.394, 12.808], [2.277, 9.754, 2.278], [1.022, 6.773, 1.135], [11.282, 7.139, 11.192], [9.251, 12.088, 1.638], [8.192, 9.166, 11.847], [1.788, 3.691, 7.153]], "Si": [[5.669, 3.642, 7.397], [1.134, 10.872, 11.447], [7.073, 1.017, 9.628], [5.412, 2.727, 9.646], [12.862, 3.661, 5.818], [0.932, 4.84, 12.98], [7.9, 2.887, 6.848], [12.597, 11.938, 10.067], [5.256, 12.481, 3.027], [12.693, 12.339, 2.96], [0.848, 11.247, 1.253], [9.072, 7.079, 11.6], [7.356, 6.429, 5.526], [0.948, 9.634, 4.114], [7.521, 0.14, 0.598]]}}, "run_times": ["a learned potential's quench at 0.5 K/ps in LAMMPS, 4 melts to a run, 4 runs (400 atoms): 5,971 to 6,049 s each on 4 vCPUs (AMD EPYC).", "a learned potential's quench of 6 small cells in LAMMPS (79 atoms): 256 s on 4 vCPUs (AMD EPYC).", "r²SCAN-D3 relaxation, 6 runs (79 atoms): 85 to 269 s each on 16 vCPUs (AMD EPYC, Intel Xeon).", "r²SCAN-D3 single point, 6 runs (79 atoms): 10 to 18 s each on 16 vCPUs (AMD EPYC, Intel Xeon).", "HSE06 single point, 6 runs (79 atoms): 24 to 46 s each on 16 vCPUs (AMD EPYC)."]}